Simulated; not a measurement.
{"formula": "LaY7O12", "space_group": "I2_12_12_1", "property": "orbital make-up of the electronic states", "method": {"name": "r²SCAN, with Löwdin's projections of the states", "program": "our DFT code", "known_error": "In our tests on 61 crystals, our DFT code and VASP agreed within 0.05 eV on a centre and 1 point on a share nine times in ten, but another choice of orbitals often changes a share by 10 to 60% of itself, and typically moves a centre by 0.1 eV, or by 0.3 for an early metal's d and 0.7 for a metal's p."}, "notes": ["Our DFT code projects the states on free atoms' orbitals, made orthogonal by Löwdin's method, and our own script averages over energy, so counts and shares are approximate.", "A shell's centre is the mean energy of the middle 80% of its filled states, over all its element's atoms, and its marks are the means around their 10% and 90% points. Its count includes its share of the bonds, so a formally empty shell has one too.", "What a shell has below the lowest energy that is counted, as in the 2s bands of N, O and F, is left out, so its count can be short.", "Energies are from the valence-band top, and states are counted down to −12 eV. A shell may have gaps between its marks, so its centre is a mean and needn't be a level. Weight in a distant band can pull a mark far out, and the centre too.", "The shares of the highest filled and the lowest empty state are means over any states that are degenerate with them. Those within 0.3 eV can differ, since a flatter band nearby can outweigh that state.", "The d shells of La and Y are wide enough to take in part of the neighbours' states, so their weight in the filled states can be too high.", "The f shell of La is empty in the free atom, so its count is mixed in from other states, and its weight in the filled states depends much on the projection.", "r²SCAN puts the empty f levels of La too low, so their share of the lowest empty states can be too high.", "The remaining notes are on the crystal's structure and ground state.", "The gap in r²SCAN is typically 20 to 30% too narrow, by our tests."], "caution": "Some of these results are doubtful; see the notes after them.", "structure": {"cell": {"a": 10.697, "b": 10.707, "c": 10.721}, "sites": [["La", "4c", 0, 0.25, 0.2214], ["Y", "4a", 0.2852, 0, 0.25], ["Y", "4a", 0.7786, 0, 0.25], ["Y", "4b", 0.25, 0.214, 0], ["Y", "4b", 0.25, 0.7178, 0], ["Y", "4c", 0, 0.25, 0.7172], ["Y", "8d", 0.0025, 0.4989, 0.9955], ["O", "8d", 0.0977, 0.141, 0.869], ["O", "8d", 0.104, 0.3658, 0.3765], ["O", "8d", 0.1289, 0.4001, 0.6432], ["O", "8d", 0.1335, 0.0897, 0.134], ["O", "8d", 0.1394, 0.1305, 0.5988], ["O", "8d", 0.146, 0.3711, 0.0971]], "relaxed_in": "r²SCAN", "starting_structure": "a guess, made by putting other elements into another crystal's structure, and relaxing or resizing it with learned potentials"}, "values": {"filled_shells": {"La 5d": {"electrons_per_atom": 1.2, "centre_eV": -2.0, "lower_mark_eV": -2.8, "upper_mark_eV": -0.9}, "La 4f": {"electrons_per_atom": 0.2, "centre_eV": -1.03, "lower_mark_eV": -2.2, "upper_mark_eV": -0.2}, "Y 4d": {"electrons_per_atom": 1.2, "centre_eV": -1.98, "lower_mark_eV": -2.8, "upper_mark_eV": -0.9}, "O 2p": {"electrons_per_atom": 4.9, "centre_eV": -1.45, "lower_mark_eV": -2.6, "upper_mark_eV": -0.4}}, "shares_within_0.3_eV_of_the_valence_band_top_percent": {"O 2p": 92, "Y 4d": 2, "La 4f": 1, "the rest": 4}, "shares_within_0.3_eV_of_the_conduction_band_bottom_percent": {"Y 4d": 23, "O 2p": 9, "La 4f": 5, "La 5d": 4, "the rest": 58}, "shares_of_the_highest_filled_state_percent": {"O 2p": 89, "Y 4d": 2, "La 4f": 2, "the rest": 6}, "shares_of_the_lowest_empty_state_percent": {"Y 4d": 20, "O 2p": 6, "La 4f": 4, "La 5d": 4, "the rest": 66}}, "ground_state": {"method": "r²SCAN", "program": "our DFT code", "energy_above_hull_meV_per_atom": 13, "magnetic_order": "none"}, "notes_on_the_results": {"notes": ["The rest of the states lies in shells that aren't named, such as most elements' outer s, or in no orbital, as between the atoms. At the conduction-band bottom it is so large that the named shells are a poor description. Most metals' empty p shells aren't projected on, so their neighbours' counts and shares take in part of that weight."]}, "run_times": {"this_property": ["Our DFT code, r²SCAN single point with density of states (40 atoms, 4×4×4 k-mesh, 8×8×8 k-mesh for the density of states): 4.7 min on 16 vCPUs (AMD EPYC)."]}}